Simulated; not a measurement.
{"subject": "Diffusion of the Co vacancy along the coincidence interface of Si-terminated CoSi2(111) with Ru(0001)", "series": ["Vacancies, alone or with a guest, diffusing along the coincidence interface of Si-terminated CoSi2(111) with Ru(0001), in which the moving element changes", "Diffusion of the Co vacancy along interfaces of CoSi2 (fluorite), in which the liner or cap changes"], "method": "Plane-wave PAW r²SCAN, at a cutoff of 510 eV, with no spin–orbit coupling, zero-point energy, tunnelling or entropy. The periodic cell has 157 sites and one defect, 9.9 Å from its images. Its size is fixed, as are the atoms at its second interface, 15.3 Å away through the CoSi2 and 8.5 Å on the other side. The perfect crystal's cell has 96 sites, and meshes that are about as dense. A learned potential proposed the defect's forms and the hops between them, some of several atoms at once, from 4.5 Å into the CoSi2, where heights are negative, to 1.0 Å beyond the interface. An optimiser of ours then relaxed on r²SCAN's forces the forms that might be lowest, and the forms and saddles of the lowest routes, aiming at 0.03 eV/Å, on 4 k-points and with a Gaussian smearing of 0.25 eV. Those runs had no spin. Hops in which atoms pass from site to site in a ring round the cell, or that take an antisite about half its width from the rest of the defect, were left out. Each relaxed hop was traced from end to end, in steps that move no atom by more than about 1 Å, so a short one may have no points but its ends and its top. No frequencies were calculated. Each energy is a single point on 27 k-points, with a search for lower electronic states, extrapolated from a smearing of 0.15 eV. There the program solves a few k-points and interpolates to the rest, and the search's trials take a coarser mesh. The other methods are such single points on r²SCAN's deciding structures, on 27 k-points, scaled to their own volume of CoSi2: PBEsol (390 eV, lengths × 0.9993) and RPBE (390 eV, lengths × 1.0144). Lengths, charges and moments are r²SCAN's. A route is a chain of hops that carries the defect on without end, at least partly along the named direction, and its migration barrier is its highest point over that defect's lowest form. Either element could hop into the vacancy, making antisites near it (up to three in the search's starts), so the defect is any such group that lacks one Co atom, and it travels whole. Routes that need a second vacancy are left out. The clean interface has the crystal's composition, and a strongly bound defect may mean that a real one doesn't. Each migration barrier counts from the lowest state in its own cell, so where the interface binds the mover it can have a higher one than the crystal and still carry more.", "known_errors": "In random cases without a gap, a second search, twice as hard and on another potential, changed the easiest direction's value by 0.03 eV on average (2% of the mean value), and by over 0.1 eV in 4 of 32, and the other direction's by 0.02 eV on average (1% of the mean value), and by over 0.1 eV in 3 of 32. In tests, mostly of metals' grain boundaries, a new search in a cell of about twice the area changed the easiest direction's value by 0.15 eV on average (8% of the mean value), and by over 0.1 eV in 7 of 12, and the other direction's by 0.13 eV on average (6% of the mean value), and by over 0.1 eV in 3 of 11. One ordered boundary or interface at 0 K isn't a real one, which is more disordered and has many routes. ", "lab_check": "This sort missed its lab check, of activation energies along wires' interfaces. Differences between liners or caps were off by 0.39 eV, or 128% of their measured size. Real liners and caps are often amorphous, and ours are crystals.", "clean_interface": {"method": "r²SCAN", "surface_cells_of_wire_and_partner": [7, 13], "angle_between_their_shortest_lattice_vectors_deg": 5.2, "wire_strain_percent": 0, "partner_principal_strains_percent": [2.0, 2.0], "wire_thickness_A": 15.3, "partner_thickness_A": 8.5, "wire_atoms_in_a_full_layer": 21, "wire_atoms_added_at_the_interface": 0, "wires_outer_layers": [{"atoms": 21, "spacing_from_the_partners_first_layer_A": 2.6}], "pairs_across_the_interface": {"Co-Ru": {"shortest_A": 2.7, "within_3.26_A": {"pairs_per_nm2": 17.5, "mean_A": 2.77}}, "Si-Ru": {"shortest_A": 2.28, "within_3.08_A": {"pairs_per_nm2": 29.2, "mean_A": 2.61}}}, "a_layer_of_the_wire": "It has 3 planes, over which its values are means. The outermost plane is 1.89 Å from the partner's first layer.", "work_of_separation_J_m2": 3.85, "work_of_parting_one_layer_within_the_wire_J_m2": 3.13, "found_by": "learned potentials' searches over translations and the number of the wire's formula units, with the lowest forms relaxed in r²SCAN. The orientation and termination were chosen, and the interface was kept sharp."}, "in_the_perfect_crystal": [{"defect": "the Co vacancy", "searched": {"PET-OMAT": {"starts": 76, "forms": 35, "paths": 218}, "r²SCAN": {"forms": 7, "paths": 2, "further_tops_looked_at": 4}}, "forms": [{"form": "A", "emptiest_Co_site_before_it_was_emptied": {"neighbours_A": {"Si": [2.3, 2.3, 2.3, 2.3, 2.3, 2.3, 2.3, 2.3]}, "next_atom_beyond_those_A": 3.76, "Voronoi_volume_A3": 10.6}, "nearest_atom_to_that_site_now_A": 2.27, "over_the_lowest_form_eV": {"r²SCAN": 0.0}}, {"form": "B", "emptiest_Co_site_before_it_was_emptied": {"neighbours_A": {"Si": [2.3, 2.3, 2.3, 2.3, 2.3, 2.3, 2.3, 2.3]}, "next_atom_beyond_those_A": 3.76, "Voronoi_volume_A3": 10.6}, "nearest_atom_to_that_site_now_A": 2.27, "host_atoms_well_off_their_sites": 1, "over_the_lowest_form_eV": {"r²SCAN": 1.42}}, {"form": "C", "antisites": ["Si on Co, 4.4 Å from the empty site"], "element_of_the_empty_site": "Si", "emptiest_Si_site_before_it_was_emptied": {"neighbours_A": {"Co": [2.3, 2.3, 2.3, 2.3], "Si": [2.66, 2.66, 2.66, 2.66, 2.66, 2.66]}, "next_atom_beyond_those_A": 3.76, "Voronoi_volume_A3": 13.5}, "nearest_atom_to_that_site_now_A": 2.15, "over_the_lowest_form_eV": {"r²SCAN": 2.16}}, {"form": "D", "antisites": ["Co on Si, 2.3 Å from the empty site", "Si on Co, 3.8 Å from the empty site"], "element_of_the_empty_site": "Co", "emptiest_Co_site_before_it_was_emptied": {"neighbours_A": {"Si": [2.3, 2.3, 2.3, 2.3, 2.3, 2.3, 2.3, 2.3]}, "next_atom_beyond_those_A": 3.76, "Voronoi_volume_A3": 10.6}, "nearest_atom_to_that_site_now_A": 1.95, "over_the_lowest_form_eV": {"r²SCAN": 2.42}}, {"form": "E", "antisites": ["Si on Co, 3.8 Å from the empty site"], "atoms_between_sites": ["Co"], "element_of_the_empty_site": "Co", "emptiest_Co_site_before_it_was_emptied": {"neighbours_A": {"Si": [2.3, 2.3, 2.3, 2.3, 2.3, 2.3, 2.3, 2.3]}, "next_atom_beyond_those_A": 3.76, "Voronoi_volume_A3": 10.6}, "nearest_atom_to_that_site_now_A": 2.16, "host_atoms_well_off_their_sites": 1, "over_the_lowest_form_eV": {"r²SCAN": 2.59}}, {"form": "F", "antisites": ["Si on Co, 2.3 Å from the empty site", "Si on Co, 2.3 Å from the empty site"], "atoms_between_sites": ["Co"], "element_of_the_empty_site": "Si", "emptiest_Si_site_before_it_was_emptied": {"neighbours_A": {"Co": [2.3, 2.3, 2.3, 2.3], "Si": [2.66, 2.66, 2.66, 2.66, 2.66, 2.66]}, "next_atom_beyond_those_A": 3.76, "Voronoi_volume_A3": 13.5}, "nearest_atom_to_that_site_now_A": 1.96, "host_atoms_well_off_their_sites": 1, "over_the_lowest_form_eV": {"r²SCAN": 2.94}}, {"form": "G", "emptiest_Co_site_before_it_was_emptied": {"neighbours_A": {"Si": [2.3, 2.3, 2.3, 2.3, 2.3, 2.3, 2.3, 2.3]}, "next_atom_beyond_those_A": 3.76, "Voronoi_volume_A3": 10.6}, "nearest_atom_to_that_site_now_A": 2.26, "host_atoms_well_off_their_sites": 2, "over_the_lowest_form_eV": {"r²SCAN": 3.37}}], "main_hops": [{"hop": 1, "between_forms": ["A", "B"], "atoms_that_move_A": [["Co", 2.55]], "Co_at_the_top": {"neighbours_A": {"Si": [2.13, 2.14, 2.16, 2.17]}, "next_atom_beyond_those_A": 2.74, "Voronoi_volume_A3": 13.2, "Bader_charge_e": -0.87}, "top_over_its_two_ends_eV": {"r²SCAN": [2.63, 1.2]}, "top_over_the_lowest_form_eV": {"r²SCAN": 2.63}}], "lowest_route_in_any_direction": {"hops_in_a_repeat": 2, "repeat_A": 3.76, "highest_hop": 1, "migration_barrier_eV": {"r²SCAN": 2.63, "PBEsol": 2.56, "RPBE": 2.32}}}], "at_the_interface": [{"defect": "the Co vacancy", "searched": {"PET-OMAT": {"starts": 786, "forms": 291, "paths": 846}, "r²SCAN": {"forms": 31, "paths": 27, "further_tops_looked_at": 18}}, "forms": [{"form": "A", "emptiest_Co_site_before_it_was_emptied": {"height_A": -1.83, "neighbours_A": {"Si": [2.2, 2.22, 2.23, 2.27, 2.28, 2.29, 2.31], "Ru": [2.73]}, "next_atom_beyond_those_A": 3.64, "Voronoi_volume_A3": 10.6}, "nearest_atom_to_that_site_now_A": 1.8, "over_the_lowest_form_eV": {"r²SCAN": 0.0}}, {"form": "B", "emptiest_Co_site_before_it_was_emptied": {"height_A": -1.42, "neighbours_A": {"Si": [2.23, 2.28, 2.31, 2.31, 2.36, 2.45, 2.49], "Ru": [2.7, 2.78, 2.83]}, "next_atom_beyond_those_A": 3.64, "Voronoi_volume_A3": 11.2}, "nearest_atom_to_that_site_now_A": 1.55, "over_the_lowest_form_eV": {"r²SCAN": 0.39}}, {"form": "C", "emptiest_Co_site_before_it_was_emptied": {"height_A": -1.42, "neighbours_A": {"Si": [2.23, 2.28, 2.31, 2.31, 2.36, 2.45, 2.49], "Ru": [2.7, 2.78, 2.83]}, "next_atom_beyond_those_A": 3.64, "Voronoi_volume_A3": 11.2}, "nearest_atom_to_that_site_now_A": 1.53, "over_the_lowest_form_eV": {"r²SCAN": 0.42}}, {"form": "D", "antisites": ["Si on Co, 2.4 Å from the empty site"], "element_of_the_empty_site": "Si", "emptiest_Si_site_before_it_was_emptied": {"height_A": -0.96, "neighbours_A": {"Co": [2.2, 2.23, 2.41], "Ru": [2.28, 2.74, 2.84], "Si": [2.51, 2.66, 2.71]}, "next_atom_beyond_those_A": 3.28, "Voronoi_volume_A3": 13.1}, "nearest_atom_to_that_site_now_A": 1.81, "over_the_lowest_form_eV": {"r²SCAN": 0.74}}, {"form": "E", "antisites": ["Si on Co, 2.4 Å from the empty site"], "element_of_the_empty_site": "Si", "emptiest_Si_site_before_it_was_emptied": {"height_A": -0.96, "neighbours_A": {"Co": [2.2, 2.23, 2.41], "Ru": [2.28, 2.74, 2.84], "Si": [2.51, 2.66, 2.71]}, "next_atom_beyond_those_A": 3.28, "Voronoi_volume_A3": 13.1}, "nearest_atom_to_that_site_now_A": 1.84, "over_the_lowest_form_eV": {"r²SCAN": 0.81}}, {"form": "F", "emptiest_Co_site_before_it_was_emptied": {"height_A": -1.26, "neighbours_A": {"Si": [2.41, 2.41, 2.41, 2.42, 2.42, 2.42, 2.56], "Ru": [2.82, 2.82, 2.82]}, "next_atom_beyond_those_A": 3.79, "Voronoi_volume_A3": 12.8}, "nearest_atom_to_that_site_now_A": 2.42, "over_the_lowest_form_eV": {"r²SCAN": 0.84}}, {"form": "G", "emptiest_Co_site_before_it_was_emptied": {"height_A": -1.83, "neighbours_A": {"Si": [2.2, 2.22, 2.23, 2.27, 2.28, 2.29, 2.31], "Ru": [2.73]}, "next_atom_beyond_those_A": 3.64, "Voronoi_volume_A3": 10.6}, "nearest_atom_to_that_site_now_A": 1.85, "host_atoms_well_off_their_sites": 1, "over_the_lowest_form_eV": {"r²SCAN": 0.86}}, {"form": "H", "antisites": ["Si on Co, 2.4 Å from the empty site"], "element_of_the_empty_site": "Si", "emptiest_Si_site_before_it_was_emptied": {"height_A": -2.38, "neighbours_A": {"Co": [2.29, 2.31, 2.36, 2.42], "Si": [2.58, 2.63, 2.64, 2.66, 2.71, 2.75]}, "next_atom_beyond_those_A": 3.56, "Voronoi_volume_A3": 13.6}, "nearest_atom_to_that_site_now_A": 2.16, "over_the_lowest_form_eV": {"r²SCAN": 0.98}}, {"form": "I", "emptiest_Co_site_before_it_was_emptied": {"height_A": -1.26, "neighbours_A": {"Si": [2.41, 2.41, 2.41, 2.42, 2.42, 2.42, 2.56], "Ru": [2.82, 2.82, 2.82]}, "next_atom_beyond_those_A": 3.79, "Voronoi_volume_A3": 12.8}, "nearest_atom_to_that_site_now_A": 2.36, "host_atoms_well_off_their_sites": 1, "over_the_lowest_form_eV": {"r²SCAN": 1.74}}, {"form": "J", "emptiest_Co_site_before_it_was_emptied": {"height_A": -1.83, "neighbours_A": {"Si": [2.2, 2.22, 2.23, 2.27, 2.28, 2.29, 2.31], "Ru": [2.73]}, "next_atom_beyond_those_A": 3.64, "Voronoi_volume_A3": 10.6}, "nearest_atom_to_that_site_now_A": 1.9, "host_atoms_well_off_their_sites": 2, "over_the_lowest_form_eV": {"r²SCAN": 1.85}}, {"form": "K", "antisites": ["Si on Co, 2.4 Å from the empty site"], "atoms_between_sites": ["Co", "Co"], "element_of_the_empty_site": "Si", "emptiest_Si_site_before_it_was_emptied": {"height_A": -0.96, "neighbours_A": {"Co": [2.2, 2.23, 2.41], "Ru": [2.28, 2.74, 2.84], "Si": [2.51, 2.66, 2.71]}, "next_atom_beyond_those_A": 3.28, "Voronoi_volume_A3": 13.1}, "nearest_atom_to_that_site_now_A": 1.82, "host_atoms_well_off_their_sites": 1, "over_the_lowest_form_eV": {"r²SCAN": 1.92}}], "main_hops": [{"hop": 1, "between_forms": ["A", "G"], "atoms_that_move_A": [["Co", 2.4]], "Co_at_the_top": {"height_A": -2.66, "neighbours_A": {"Si": [2.14, 2.19, 2.2, 2.2]}, "next_atom_beyond_those_A": 2.66, "Voronoi_volume_A3": 12.3, "Bader_charge_e": -0.7}, "top_over_its_two_ends_eV": {"r²SCAN": [2.06, 1.2]}, "top_over_the_lowest_form_eV": {"r²SCAN": 2.06}}, {"hop": 2, "between_forms": ["A", "G"], "atoms_that_move_A": [["Co", 2.47]], "Co_at_the_top": {"height_A": -2.67, "neighbours_A": {"Si": [2.13, 2.17, 2.19, 2.2]}, "next_atom_beyond_those_A": 2.66, "Voronoi_volume_A3": 12.2, "Bader_charge_e": -0.75}, "top_over_its_two_ends_eV": {"r²SCAN": [2.06, 1.2]}, "top_over_the_lowest_form_eV": {"r²SCAN": 2.06}}, {"hop": 3, "between_forms": ["K", "I"], "atoms_that_move_A": [["Si", 1.89]], "Si_at_the_top": {"height_A": -1.12, "neighbours_A": {"Ru": [2.27], "Si": [2.37, 2.42], "Co": [2.4, 2.54]}, "next_atom_beyond_those_A": 3.04, "Voronoi_volume_A3": 16.2, "Bader_charge_e": 0.38}, "top_over_its_two_ends_eV": {"r²SCAN": [0.23, 0.41]}, "top_over_the_lowest_form_eV": {"r²SCAN": 2.15}}, {"hop": 4, "between_forms": ["I", "J"], "atoms_that_move_A": [["Si", 1.51]], "Si_at_the_top": {"height_A": -1.72, "neighbours_A": {"Co": [2.29, 2.31], "Si": [2.47, 2.54, 2.74, 2.81]}, "next_atom_beyond_those_A": 2.97, "Voronoi_volume_A3": 16.6, "Bader_charge_e": 0.27, "moment_muB": -0.0}, "top_over_its_two_ends_eV": {"r²SCAN": [0.46, 0.35]}, "top_over_the_lowest_form_eV": {"r²SCAN": 2.2}}], "lowest_route_along_[-101]": {"hops_in_a_repeat": 18, "repeat_A": {"[-101]": 1.88, "[1-21]": 9.76}, "highest_hop": 4, "migration_barrier_eV": {"r²SCAN": 2.2, "PBEsol": 2.09, "RPBE": 1.98}}, "lowest_route_along_[1-21]": {"hops_in_a_repeat": 18, "repeat_A": {"[-101]": 1.88, "[1-21]": 9.76}, "highest_hop": 4, "migration_barrier_eV": {"r²SCAN": 2.2, "PBEsol": 2.09, "RPBE": 1.98}}}], "result": {"in the perfect crystal": {"migration_barrier_eV": {"r²SCAN": 2.63, "PBEsol": 2.56, "RPBE": 2.32}}, "along [-101]": {"migration_barrier_eV": {"r²SCAN": 2.2, "PBEsol": 2.09, "RPBE": 1.98}}, "along [1-21]": {"migration_barrier_eV": {"r²SCAN": 2.2, "PBEsol": 2.09, "RPBE": 1.98}}, "segregation_energy_eV_negative_if_bound": {"r²SCAN": -0.46, "PBEsol": -0.47, "RPBE": -0.47}, "easiest_top_over_the_lowest_state_in_the_perfect_crystal_eV": {"r²SCAN": 1.74, "PBEsol": 1.62, "RPBE": 1.51}, "easiest_direction_less_the_perfect_crystal_eV": {"r²SCAN": -0.43, "PBEsol": -0.47, "RPBE": -0.33}, "agreement": "The methods agree on the sign. In r²SCAN, PBEsol and RPBE the migration barrier is lower along the interface. They span 0.14 eV, or 30% of the largest.", "with_the_segregation_energy_counted": {"about": "That difference plus the segregation energy is the change in the activation energy of the flux that this defect carries, while it's dilute and in equilibrium with the perfect crystal. A strongly bound one soon fills its sites, and then gains less. Another defect may carry more.", "easiest_direction_less_the_perfect_crystal_eV": {"r²SCAN": -0.88, "PBEsol": -0.94, "RPBE": -0.81}, "agreement": "The methods agree on the sign. In r²SCAN, PBEsol and RPBE that flux has a lower activation energy along the interface. They span 0.13 eV, or 14% of the largest."}, "log10_rates": {"about": "The common logarithm of (kT/h) exp(−E/kT), per second, with that migration barrier as E. The prefactor is assumed, and entropies and correlation are left out, so it may be off by a few powers of ten. It's for a defect that is already there.", "at_100_C": {"easiest direction": {"r²SCAN": -16.8, "PBEsol": -15.3, "RPBE": -13.9, "spread": 2.9}, "perfect crystal": {"r²SCAN": -22.6, "PBEsol": -21.7, "RPBE": -18.4, "spread": 4.2}}, "at_400_C": {"easiest direction": {"r²SCAN": -3.3, "PBEsol": -2.5, "RPBE": -1.7, "spread": 1.6}, "perfect crystal": {"r²SCAN": -6.5, "PBEsol": -6.0, "RPBE": -4.2, "spread": 2.3}}}}, "structures": {"of": "the Co vacancy, at the interface, relaxed in r²SCAN", "cell_A": [[9.3964, 3.255, 0.0], [-7.5171, 6.51, 0.0], [5.6379, -1.085, 23.7908]], "interface_at_z_A": 11.9, "symbols": "Si Si Si Si Si Si Si Si Si Si Si Si Si Si Ru Ru Ru Ru Ru Ru Ru Ru Ru Ru Ru Ru Ru Co Co Co Co Co Co Co Si Si Si Si Si Si Si Si Si Si Si Si Si Si Si Si Si Si Si Si Si Si Si Si Si Si Si Si Si Si Si Si Si Si Si Si Si Si Si Si Si Si Si Si Si Si Si Si Si Si Si Si Si Si Si Si Ru Ru Ru Ru Ru Ru Ru Ru Ru Ru Ru Ru Ru Ru Ru Ru Ru Ru Ru Ru Ru Ru Ru Ru Ru Ru Ru Ru Ru Ru Ru Ru Ru Ru Ru Ru Ru Ru Ru Co Co Co Co Co Co Co Co Co Co Co Co Co Co Co Co Co Co Co Co Co Co Co Co Co Co Co", "lowest_form_A": [[-1.89, 5.43, 21.04], [3.79, 1.95, 21.06], [1.66, 5.5, 21.06], [7.39, 1.99, 21.03], [5.8, 5.58, 21.06], [11.48, 2.16, 21.03], [9.28, 5.62, 21.03], [13.09, 3.25, 22.63], [1.9, 3.27, 22.48], [7.53, 0.05, 22.63], [5.6, 3.27, 22.48], [3.75, 6.48, 22.48], [9.39, 3.26, 22.49], [7.54, 6.47, 22.63], [6.15, 7.72, 19.24], [7.74, 5.47, 19.13], [9.39, 3.26, 19.7], [3.37, 7.49, 19.08], [4.96, 5.23, 18.98], [6.66, 3.1, 19.08], [8.29, 0.73, 19.13], [2.38, 4.94, 18.98], [3.91, 2.86, 18.98], [5.48, 0.58, 19.24], [-0.38, 4.73, 19.24], [1.21, 2.44, 19.08], [12.13, 3.57, 19.13], [5.69, 7.6, 21.93], [11.17, 4.37, 21.52], [-0.04, 4.4, 21.93], [5.6, 1.03, 21.93], [3.75, 4.34, 21.36], [9.46, 1.16, 21.52], [7.53, 4.24, 21.52], [-5.65, 5.43, 0.37], [-0.02, 2.18, 0.37], [-1.89, 5.43, 0.13], [3.77, 2.19, 0.18], [1.87, 5.4, 0.18], [-0.01, 8.68, 0.37], [5.6, 5.44, 0.18], [9.38, 3.26, 1.82], [-1.88, 3.28, 1.83], [-3.76, 6.48, 1.82], [1.86, 3.3, 1.8], [-0.04, 6.52, 1.84], [5.59, 3.23, 1.8], [3.78, 6.49, 1.8], [-3.78, 4.34, 3.32], [1.87, 1.09, 3.37], [-0.02, 4.36, 3.32], [-1.9, 7.6, 3.32], [3.73, 4.34, 3.3], [1.86, 7.59, 3.38], [7.5, 4.36, 3.37], [3.74, 8.67, 4.85], [-0.03, 2.18, 4.86], [-1.9, 5.43, 4.92], [3.73, 2.18, 4.88], [1.86, 5.42, 4.9], [7.49, 2.18, 4.87], [5.62, 5.42, 4.92], [-1.94, 3.3, 6.41], [-3.76, 6.53, 6.41], [1.85, 3.26, 6.4], [-0.02, 6.5, 6.43], [5.58, 3.28, 6.38], [3.73, 6.47, 6.41], [9.38, 3.25, 6.38], [5.65, 7.59, 8.03], [1.85, 1.08, 7.84], [-0.03, 4.36, 8.03], [5.58, 1.1, 8.04], [3.72, 4.33, 8.07], [1.86, 7.59, 7.84], [7.48, 4.34, 7.85], [-0.09, 2.21, 9.38], [-1.91, 5.5, 9.54], [3.68, 2.19, 9.51], [1.86, 5.4, 9.54], [7.46, 2.13, 9.39], [5.56, 5.41, 9.52], [3.8, 8.66, 9.37], [7.6, 6.02, 10.98], [3.52, 0.02, 10.96], [1.69, 3.1, 10.93], [0.04, 6.66, 10.95], [6.2, 3.44, 10.92], [3.69, 6.74, 10.93], [9.35, 3.24, 10.99], [4.78, 8.37, 12.86], [6.28, 6.25, 12.91], [7.86, 3.99, 12.68], [2.04, 8.1, 12.78], [3.59, 5.83, 13.01], [5.13, 3.71, 12.97], [6.73, 1.44, 12.87], [0.84, 5.59, 12.9], [2.55, 3.46, 13.01], [4.12, 1.2, 12.92], [-1.88, 5.42, 12.28], [-0.25, 3.22, 12.86], [1.36, 0.96, 12.76], [6.24, 7.82, 14.96], [7.8, 5.53, 14.92], [9.39, 3.26, 14.88], [3.44, 7.56, 14.94], [5.09, 5.29, 15.01], [6.7, 3.02, 14.93], [0.71, 7.26, 14.92], [2.24, 5.01, 15.02], [3.93, 2.7, 15.02], [5.51, 0.46, 14.96], [-0.49, 4.77, 14.95], [1.12, 2.45, 14.94], [2.74, 0.24, 14.92], [4.76, 8.44, 17.08], [6.37, 6.23, 17.05], [7.99, 3.92, 17.03], [9.51, 1.72, 17.05], [3.58, 5.98, 16.96], [5.26, 3.67, 16.96], [6.8, 1.43, 17.08], [0.79, 5.67, 17.05], [2.42, 3.38, 16.96], [4.07, 1.12, 17.05], [-1.88, 5.43, 17.12], [-0.3, 3.17, 17.08], [10.66, 4.13, 17.05], [1.87, 7.55, 1.08], [7.46, 4.36, 1.08], [-3.73, 4.33, 0.98], [1.9, 1.12, 1.08], [-0.03, 4.39, 0.98], [-1.93, 7.56, 0.98], [3.74, 4.34, 0.97], [3.75, 6.49, 4.1], [9.38, 3.26, 4.11], [-1.91, 3.28, 4.13], [-3.77, 6.51, 4.12], [1.86, 3.27, 4.1], [-0.03, 6.52, 4.14], [5.61, 3.26, 4.09], [5.6, 5.42, 7.27], [3.78, 8.65, 7.14], [-0.06, 2.2, 7.16], [-1.9, 5.45, 7.26], [3.74, 2.2, 7.21], [1.86, 5.39, 7.24], [7.46, 2.19, 7.17], [5.77, 7.53, 10.48], [1.72, 1.05, 10.06], [-0.1, 4.39, 10.47], [5.53, 1.14, 10.48], [3.74, 4.32, 10.59], [1.86, 7.66, 10.08]], "top_of_the_easiest_route_A": [[-1.89, 5.43, 21.04], [3.79, 1.95, 21.06], [1.66, 5.5, 21.06], [7.39, 1.99, 21.03], [5.8, 5.58, 21.06], [11.48, 2.16, 21.03], [9.28, 5.62, 21.03], [13.09, 3.25, 22.63], [1.9, 3.27, 22.48], [7.53, 0.05, 22.63], [5.6, 3.27, 22.48], [3.75, 6.48, 22.48], [9.39, 3.26, 22.49], [7.54, 6.47, 22.63], [6.15, 7.72, 19.24], [7.74, 5.47, 19.13], [9.39, 3.26, 19.7], [3.37, 7.49, 19.08], [4.96, 5.23, 18.98], [6.66, 3.1, 19.08], [8.29, 0.73, 19.13], [2.38, 4.94, 18.98], [3.91, 2.86, 18.98], [5.48, 0.58, 19.24], [-0.38, 4.73, 19.24], [1.21, 2.44, 19.08], [12.13, 3.57, 19.13], [5.69, 7.6, 21.93], [11.17, 4.37, 21.52], [-0.04, 4.4, 21.93], [5.6, 1.03, 21.93], [3.75, 4.34, 21.36], [9.46, 1.16, 21.52], [7.53, 4.24, 21.52], [-5.66, 5.44, 0.37], [-0.02, 2.18, 0.37], [-1.9, 5.43, 0.12], [3.76, 2.19, 0.17], [1.86, 5.41, 0.17], [-0.02, 8.68, 0.36], [5.6, 5.44, 0.17], [9.37, 3.26, 1.82], [-1.89, 3.29, 1.83], [-3.77, 6.49, 1.82], [1.85, 3.3, 1.79], [-0.05, 6.52, 1.82], [5.58, 3.24, 1.75], [3.77, 6.5, 1.79], [-3.78, 4.36, 3.31], [1.85, 1.09, 3.36], [-0.03, 4.36, 3.32], [-1.92, 7.61, 3.3], [3.72, 4.35, 3.28], [1.85, 7.6, 3.36], [7.49, 4.37, 3.36], [3.73, 8.68, 4.82], [-0.04, 2.19, 4.86], [-1.92, 5.44, 4.9], [3.73, 2.19, 4.87], [1.85, 5.44, 4.85], [7.46, 2.19, 4.84], [5.6, 5.44, 4.89], [-1.97, 3.29, 6.41], [-3.77, 6.55, 6.41], [1.85, 3.28, 6.38], [-0.08, 6.53, 6.4], [5.57, 3.3, 6.26], [3.73, 6.51, 6.38], [9.35, 3.28, 6.38], [5.61, 7.56, 8.03], [1.85, 1.11, 7.82], [-0.04, 4.39, 8.01], [5.56, 1.02, 8.0], [3.65, 4.43, 7.99], [1.84, 7.63, 7.8], [7.49, 4.41, 7.82], [-0.12, 2.24, 9.4], [-1.92, 5.45, 9.54], [3.64, 2.09, 9.48], [1.84, 5.48, 9.44], [7.48, 2.03, 9.34], [5.19, 5.29, 10.18], [3.77, 8.71, 9.33], [7.63, 6.27, 10.93], [3.5, 0.01, 10.97], [1.72, 3.13, 10.95], [0.06, 6.69, 10.98], [6.36, 3.24, 11.11], [3.59, 6.95, 11.06], [9.34, 3.25, 10.98], [4.78, 8.37, 12.87], [6.29, 6.2, 12.86], [7.92, 3.95, 12.75], [2.02, 8.09, 12.76], [3.59, 5.81, 13.02], [5.15, 3.74, 12.98], [6.72, 1.43, 12.88], [0.86, 5.58, 12.91], [2.51, 3.42, 13.05], [4.12, 1.2, 12.91], [-1.87, 5.41, 12.2], [-0.24, 3.21, 12.86], [1.36, 0.95, 12.76], [6.25, 7.8, 14.95], [7.8, 5.53, 14.92], [9.4, 3.25, 14.9], [3.44, 7.55, 14.94], [5.1, 5.29, 15.02], [6.7, 3.02, 14.94], [0.71, 7.26, 14.93], [2.25, 5.01, 15.04], [3.94, 2.7, 15.03], [5.5, 0.44, 14.96], [-0.5, 4.76, 14.96], [1.12, 2.44, 14.95], [2.74, 0.24, 14.93], [4.76, 8.44, 17.08], [6.38, 6.23, 17.06], [8.0, 3.92, 17.04], [9.51, 1.71, 17.05], [3.59, 5.98, 16.97], [5.26, 3.67, 16.97], [6.79, 1.42, 17.08], [0.8, 5.67, 17.06], [2.42, 3.37, 16.97], [4.07, 1.12, 17.05], [-1.88, 5.42, 17.13], [-0.3, 3.17, 17.08], [10.66, 4.12, 17.05], [1.86, 7.56, 1.08], [7.45, 4.37, 1.08], [-3.74, 4.33, 0.98], [1.9, 1.12, 1.08], [-0.04, 4.39, 0.98], [-1.93, 7.56, 0.97], [3.73, 4.35, 0.96], [3.74, 6.51, 4.08], [9.36, 3.27, 4.11], [-1.92, 3.28, 4.13], [-3.78, 6.53, 4.12], [1.85, 3.27, 4.09], [-0.05, 6.53, 4.12], [5.59, 3.28, 4.02], [5.56, 5.38, 7.23], [3.76, 8.69, 7.11], [-0.05, 2.22, 7.16], [-1.93, 5.42, 7.24], [3.79, 2.26, 7.24], [1.8, 5.44, 7.16], [7.37, 2.23, 7.17], [5.7, 7.52, 10.44], [1.71, 1.09, 10.06], [0.01, 4.46, 10.45], [5.51, 1.14, 10.42], [5.62, 3.41, 8.93], [1.84, 7.69, 10.04]]}, "run_times": ["search for forms and paths on the learned potential PET-OMAT, 2 runs (156 atoms): 1,080 to 5,251 s each on 16 vCPUs (Intel Xeon).", "r²SCAN relaxations of forms, paths and saddles in the DFT code, 72 runs (95 to 156 atoms): 52 to 4,199 s each on 8 vCPUs (AMD EPYC, AMD EPYC 9755, Intel Xeon).", "search for forms and paths on the learned potential PET-OMAT, 21 runs (95 to 156 atoms): 4 to 1,576 s each on 8 vCPUs (AMD EPYC, Intel Xeon).", "r²SCAN single point, with a search for lower electronic states, in the DFT code, 15 runs (156 atoms): 63 to 100 s each on one H100.", "PBEsol stresses of the perfect crystal, for its lattice, in the DFT code (3 atoms): 6 s on 16 vCPUs (AMD EPYC).", "PBEsol single point, with a search for lower electronic states, in the DFT code, 3 runs (156 atoms): 27 to 28 s each on one H100.", "RPBE stresses of the perfect crystal, for its lattice, in the DFT code (3 atoms): 6 s on 16 vCPUs (AMD EPYC).", "RPBE single point, with a search for lower electronic states, in the DFT code, 3 runs (156 atoms): 27 to 34 s each on one H100.", "r²SCAN single point, with a search for lower electronic states, in the DFT code, 2 runs (95 to 157 atoms): 33 to 53 s each on one H200.", "PBEsol single point, with a search for lower electronic states, in the DFT code (157 atoms): 27 s on one H200.", "RPBE single point, with a search for lower electronic states, in the DFT code (157 atoms): 34 s on one H200.", "r²SCAN single point, with a search for lower electronic states, in the DFT code, 8 runs (95 to 96 atoms): 340 to 666 s each on 8 vCPUs (AMD EPYC).", "r²SCAN single point, with a search for lower electronic states, in the DFT code, in which at least one calculation stopped for want of memory (95 atoms): 644 s on 8 vCPUs (AMD EPYC).", "PBEsol single point, with a search for lower electronic states, in the DFT code, 3 runs (95 to 96 atoms): 149 to 234 s each on 8 vCPUs (AMD EPYC).", "RPBE single point, with a search for lower electronic states, in the DFT code, 3 runs (95 to 96 atoms): 137 to 205 s each on 8 vCPUs (AMD EPYC)."]}